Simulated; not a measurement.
{"formula": "Mg3Ta6O11", "space_group": "P-3m1", "property": "effective masses", "method": {"name": "r²SCAN without spin–orbit coupling or phonons, as the bare bands' conductivity masses, averaged over each edge's carriers at 300 K", "program": "The DFT code and BoltzTraP2 26.3.1"}, "notes": ["A carrier's mass is the harmonic mean over directions.", "The distance to the next band is the least at one k-point, among the states within 0.1 eV of the edge.", "Spin–orbit coupling on its heavy atoms can change the masses markedly.", "The remaining notes are on the crystal's structure and ground state.", "With spin–orbit coupling a gap in r²SCAN is usually too narrow, so it needn't be nearer the real one than the gap without."], "caution": "Some of these results are doubtful; see the notes after them.", "structure": {"cell": {"a": 6.043, "c": 7.466}, "sites": [["Mg", "1a", 0, 0, 0], ["Mg", "2d", "1/3", "2/3", 0.0745], ["Ta", "6i", 0.1532, 0.8468, 0.6519], ["O", "2d", "1/3", "2/3", 0.8091], ["O", "3f", 0.5, 0, 0.5], ["O", "6i", 0.1563, 0.8437, 0.1725]], "relaxed_in": "r²SCAN", "starting_structure": "a guess, made by putting other elements into another crystal's structure, and relaxing or resizing it with learned potentials"}, "values": {"electron_mass_mₑ": 1.4, "electron_masses_by_direction_mₑ": {"in the ab plane": 1.6, "along c": 1.2}, "electron_density_of_states_mass_mₑ": 3.3, "effective_density_of_conduction_states_at_300_K_per_cm3": 1.5e+20, "conduction_bottom_at": "L", "distance_to_the_next_conduction_band_eV": 1.49, "hole_mass_mₑ": 2.2, "hole_masses_by_direction_mₑ": {"in the ab plane": 1.8, "along c": 3.6}, "hole_density_of_states_mass_mₑ": 3.2, "effective_density_of_valence_states_at_300_K_per_cm3": 1.4e+20, "valence_top_at": "Γ", "distance_to_the_next_valence_band_eV": 0.0}, "ground_state": {"method": "r²SCAN", "program": "dft", "energy_above_hull_meV_per_atom": 6, "magnetic_order": "none"}, "notes_on_the_results": {"notes": ["Two bands meet at the valence top.", "The gap of these bands, 0.67 eV, is well under HSE06's with spin–orbit coupling, 1.17, so their edges may be other states than the real ones, or have other shapes.", "The remaining notes are on the crystal's structure and ground state.", "At its size, the gap in r²SCAN is typically 20 to 40% too narrow, by our tests, and can be under half the real one."], "on_the_method": {"known_error": "These bands' gap is far from HSE06's, which our tests don't cover, and a light band's mass can then be off by a factor of two or more."}}, "run_times": {"this_property": ["r²SCAN single point with band energies, 5 runs (20 atoms, 5×5×5 k-mesh): from 7 s (bands at 38 k-points) to 25 s (bands at 320 k-points) on 16 vCPUs (AMD EPYC), summing to 87 s.", "BoltzTraP2, band interpolation and Boltzmann transport (20 atoms, 4 bands, 480 irreducible k-points): 6 s on 4 vCPUs (AMD EPYC).", "Together these used 24 vCPU-minutes."]}}